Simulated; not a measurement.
{"series": "Core-level shifts of the host's atoms around a guest on a site of Ga next to Ge on a site of Ga in wurtzite GaN", "what_changes": "the guest and the charge, and with them at times the shape or the kind of site", "about": "These values are gathered from the members' own records, and the series may have further members that aren't given here. A pair of members is compared in the methods that have both. The methods disagree on it if two put it in opposite orders, each by more than any stated margin, and it's otherwise too close to tell if one is within that margin. Signs are counted likewise. A percentage is null where the mean size is within the margin. Agreement between methods doesn't show that they're right.", "quantities": [{"quantity": "the N 1s shift of any N that is bonded to H, or else of the defect's own N, or else of the one whose bonds it changes most, or if our count of bonds finds none, of the one within 5.5 Å that has the largest initial-state shift, against its own site in the perfect crystal (or, if it's on none, the mean of the sites), in eV", "methods_and_checks": ["Each is a ΔSCF shift in VASP, with a whole core hole, on r²SCAN's structure in a cell of 156 sites, and is positive for a higher binding energy. A small v is a vacancy. This method missed its lab check: r²SCAN's shifts of hosts' atoms were a mean 56% off those measured for the same bonds at surfaces, at interfaces and in films, mostly too large at charged defects and too small at neutral ones, and its shifts of guests were 89% off. That of Si–H in silicon had the wrong sign, and no metal's line was checked."], "members": [{"member": "Al_Ga–Ge_Ga(+1)", "note": "The N is on or near a site of its own, 1.9 Å from the nearest part of the defect, and has 1 Ge at 1.89 Å, 1 Al at 1.94 Å and 2 Ga at 2.00 Å.", "r²SCAN": 0.89, "HSE06": 0.91, "PBEsol": 0.83}, {"member": "Be_Ga–Ge_Ga(0)", "note": "The N is on or near a site of its own, 1.9 Å from the nearest part of the defect, and has 1 Ge at 1.86 Å, 1 Be at 1.93 Å and 2 Ga at 1.97 Å. Another N's initial-state shift in r²SCAN is the other way, -0.51 eV against this one's +0.12.", "r²SCAN": 0.14, "HSE06": 0.15, "PBEsol": 0.13}, {"member": "Ca_Ga–Ge_Ga(0)", "note": "The N is on or near a site of its own, 1.8 Å from the nearest part of the defect, and has 1 Ge at 1.83 Å, 2 Ga at 1.93 Å and 1 Ca at 2.25 Å. Another N's initial-state shift in r²SCAN is the other way, +0.69 eV against this one's -0.40.", "r²SCAN": -0.25, "HSE06": -0.24, "PBEsol": -0.25}, {"member": "Cd_Ga–Ge_Ga(0)", "note": "The N is on or near a site of its own, 1.8 Å from the nearest part of the defect, and has 1 Ge at 1.83 Å, 2 Ga at 1.93 to 1.94 Å and 1 Cd at 2.22 Å.", "r²SCAN": -0.01, "HSE06": 0.01, "PBEsol": 0.0}], "agreement": {"margin": 0.1, "all methods": {"on_each_member's_sign": {"agree": 3, "disagree": 0, "too_close_to_tell": 1}, "on_each_pair's_order": {"agree": 6, "disagree": 0}}, "HSE06 against r²SCAN": {"on_each_member's_sign": {"agree": 3, "disagree": 0, "too_close_to_tell": 1}, "on_each_pair's_order": {"agree": 6, "disagree": 0}, "mean_difference": 0.015, "mean_absolute_difference_as_percent_of_the_mean_size": 4.7, "mean_absolute_difference_in_changes_between_members_as_percent_of_their_mean_size": 1.1}, "PBEsol against r²SCAN": {"on_each_member's_sign": {"agree": 3, "disagree": 0, "too_close_to_tell": 1}, "on_each_pair's_order": {"agree": 6, "disagree": 0}, "mean_difference": -0.015, "mean_absolute_difference_as_percent_of_the_mean_size": 6.2, "mean_absolute_difference_in_changes_between_members_as_percent_of_their_mean_size": 6.2}}}]}